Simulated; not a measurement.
{"formula": "LaGd(PO4)2", "space_group": "I-4m2", "property": "magnetic ground state among collinear orders", "method": {"name": "r²SCAN", "program": "dft", "known_error": "On compounds whose moments are Gd's in our tests, it told rightly whether a magnet has a net moment or is an antiferromagnet in 74 of 88, and gave a net moment to 14 of the 68 antiferromagnets. Its competing phases and elements may have used any of our builds. Put on one zero, their energies agreed within 0.13 meV per atom in nine of ten, but about one magnetic run in fifty ended in another state."}, "notes": ["The moments are spins alone, and a site's is that within a sphere whose radius is about 0.4 of its atom's shortest bond.", "The gap in r²SCAN is typically 20 to 30% too narrow, by our tests."], "caution": "Some of these results are doubtful; see the notes after them.", "values": {"magnetic_order": "ferromagnetic", "kind_of_order_is_decided_in_this_method": false, "net_moment_μB_per_formula_unit": 7.0, "magnetisation_T": 0.52, "site_moments_μB": {"Gd": 6.9}}, "structure": {"cell": {"a": 7.117, "c": 6.211}, "sites": [["La", "2a", 0, 0, 0], ["Gd", "2c", 0, 0.5, 0.25], ["P", "2b", 0, 0, 0.5], ["P", "2d", 0, 0.5, 0.75], ["O", "8i", 0.1737, 0, 0.6498], ["O", "8i", 0.3317, 0, 0.0938]], "relaxed_in": "r²SCAN", "starting_structure": "a guess, made by putting other elements into another crystal's structure, and relaxing or resizing it with learned potentials"}, "ground_state": {"method": "r²SCAN", "program": "dft", "energy_above_hull_meV_per_atom": 35}, "notes_on_the_results": {"notes": ["The lowest orders that were compared lie within 1 meV per magnetic atom of each other, so in this method the crystal would order only below about 10 K, if at all, unless other pairs of spins couple more strongly.", "The magnetic order is undecided, since the lowest states are too close to rank with confidence. One of them has opposed spins and no net moment, and the values are for another.", "This is the lowest state found from five collinear starts. With the full k-points, and relaxed only where that promised a gain, the best other state, in which the share of Gd–Gd pairs that are opposed is half at 5.91 Å, none at 6.21 Å and all at 7.12 Å, lies within 0.1 meV per Gd of it."]}}